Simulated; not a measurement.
{"series": "Adsorption of OHx on hydroxylated β-Ga₂O₃(010), with 5.8 terminal OH and 5.8 bridging OH per nm²", "what_changes": "the number of H", "about": "These values are gathered from the members' own records, and the series may have further members that aren't given here. A pair of members is compared in the methods that have both. The methods disagree on it if two put it in opposite orders, each by more than any stated margin, and it's otherwise too close to tell if one is within that margin. Signs are counted likewise. A percentage is null where the mean size is within the margin. Agreement between methods doesn't show that they're right.", "quantities": [{"quantity": "adsorption energy, in eV", "methods_and_checks": ["Plane-wave PAW DFT, with one adsorbate in a periodic slab's cell. A learned potential proposed the poses, r²SCAN+rVV10 relaxed the best, and the other functionals took its lowest structure, which they relaxed again on metals and left as it was elsewhere, so another form may be lower in them. Each value is for the lowest structure found in which the adsorbate stays whole, counted from the clean slab and the free adsorbate, and is negative for binding. A member that reacted in every start, or in effect in its lowest structure, is missing. Reactions weren't searched for and no barrier was calculated, so a member with no remark on a lower product may be only metastable too. Members can also differ in their cell, as each one's coverage shows, and unlike surfaces in their slab's thickness and in how fully they're ended."], "members": [{"member": "O", "note": "0.7 per nm²; O bonded to the surface's Ga at 1.88 Å, with 2 Ga–O bonds of the slab opened, reaching below the outermost atoms; counted from a metastable form of the clean slab; the search also met a lower product of a reaction, at -1.93 eV in r²SCAN+rVV10; its class is unchecked against measurements", "r²SCAN+rVV10": -1.74, "rev-vdW-DF2": -2.08, "RPBE-D3": -1.69, "HSE06-D3": -1.52, "ωB97M-V": -1.61}, {"member": "OH", "note": "0.7 per nm²; O bonded to the surface's Ga at 1.98 Å, hydrogen-bonded; counted from a metastable form of the clean slab; its class is unchecked against measurements", "r²SCAN+rVV10": -1.1, "rev-vdW-DF2": -1.18, "RPBE-D3": -0.98, "HSE06-D3": -0.75, "ωB97M-V": -0.71}, {"member": "H2O", "note": "0.7 per nm²; O bonded to the surface's Ga at 2.07 Å, hydrogen-bonded; counted from a metastable form of the clean slab; its class is unchecked against measurements", "r²SCAN+rVV10": -0.98, "rev-vdW-DF2": -0.77, "RPBE-D3": -0.68, "HSE06-D3": -0.81, "ωB97M-V": -0.88}], "agreement": {"margin": 0.05, "all methods": {"on_each_member's_sign": {"agree": 3, "disagree": 0}, "on_each_pair's_order": {"agree": 2, "disagree": 1}}, "rev-vdW-DF2 against r²SCAN+rVV10": {"on_each_member's_sign": {"agree": 3, "disagree": 0}, "on_each_pair's_order": {"agree": 3, "disagree": 0}, "mean_difference": -0.07, "mean_absolute_difference_as_percent_of_the_mean_size": 16.5, "mean_absolute_difference_in_changes_between_members_as_percent_of_their_mean_size": 72.4}, "RPBE-D3 against r²SCAN+rVV10": {"on_each_member's_sign": {"agree": 3, "disagree": 0}, "on_each_pair's_order": {"agree": 3, "disagree": 0}, "mean_difference": 0.157, "mean_absolute_difference_as_percent_of_the_mean_size": 12.3, "mean_absolute_difference_in_changes_between_members_as_percent_of_their_mean_size": 32.9}, "HSE06-D3 against r²SCAN+rVV10": {"on_each_member's_sign": {"agree": 3, "disagree": 0}, "on_each_pair's_order": {"agree": 2, "disagree": 1}, "mean_difference": 0.247, "mean_absolute_difference_as_percent_of_the_mean_size": 19.4, "mean_absolute_difference_in_changes_between_members_as_percent_of_their_mean_size": 23.7}, "ωB97M-V against r²SCAN+rVV10": {"on_each_member's_sign": {"agree": 3, "disagree": 0}, "on_each_pair's_order": {"agree": 2, "disagree": 1}, "mean_difference": 0.207, "mean_absolute_difference_as_percent_of_the_mean_size": 16.2, "mean_absolute_difference_in_changes_between_members_as_percent_of_their_mean_size": 38.2}}}]}